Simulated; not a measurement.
{"formula": "YMg5Au2", "space_group": "Immm", "property": "Bader charges", "method": {"name": "r²SCAN, with Bader's analysis of an all-electron density by linearised augmented plane waves (LAPW), on the structure that was relaxed by PAW", "program": "The DFT code, after a first analysis in the DFT code", "known_error": "LAPW is used since a first analysis by PAW showed a very flat density between the atoms. There a small change of the density can create, remove or multiply the electrons outside the atoms, and the DFT code warns that even a small error or strain can change an atom's charge by over 1 e. We give no figure for LAPW's own error, and these values are for one functional, one volume and one k-mesh, and for its default basis. A larger basis can still change or remove a faint maximum."}, "notes": ["Sites are numbered by element in the order of the structure's list, and are given only where an element's atoms differ by 0.05 e or more.", "A Bader charge is not an oxidation state: in a salt it's usually smaller, and in an alloy it also counts how the atoms share the space.", "Our own script averages the atoms' charges, and gives any maximum of the density on a bond between two like atoms of a non-metal or metalloid to those atoms.", "Electrons between the atoms, as in an electride, count as an atom's unless the density has a maximum there.", "The values leave out spin–orbit coupling."], "values": {"mean_charges_e": {"Y": 1.71, "Mg": 1.13, "Au": -3.68}, "charges_of_unlike_sites_e": {"Mg1": 1.04, "Mg2": 1.15}, "mean_basin_volumes_Å3": {"Y": 18.6, "Mg": 11.1, "Au": 49.9}}, "structure": {"cell": {"a": 3.93, "b": 8.482, "c": 10.432}, "sites": [["Y", "2a", 0, 0, 0], ["Mg", "2d", 0.5, 0, 0.5], ["Mg", "8l", 0, 0.1898, 0.3461], ["Au", "4j", 0.5, 0, 0.2264]], "relaxed_in": "r²SCAN", "starting_structure": "a guess, made by putting other elements into a known structure and scaling its cell"}, "ground_state": {"method": "r²SCAN", "program": "dft", "energy_above_hull_meV_per_atom": 36, "magnetic_order": "none"}, "notes_on_the_results": {"notes": ["LAPW finds no maxima of the density that belong to no atom, but a small change of the density could create some.", "A run by PAW on the same build, with a cutoff of 700 eV, has no electrons outside the atoms, and the same charges within 0.02 e."]}, "run_times": {"this_property": ["r²SCAN single point with Bader charges (8 atoms, 640 k-points): 27 s on 4 vCPUs (AMD EPYC).", "r²SCAN all-electron LAPW single point with Bader charges (8 atoms, 640 k-points): 2.2 min on 4 vCPUs (Intel Xeon).", "r²SCAN single point with Bader charges (8 atoms, 640 k-points, 700 eV cutoff): 33 s on 4 vCPUs (Intel Xeon).", "Together these used 13 vCPU-minutes."]}}